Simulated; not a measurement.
{"series": "On NiCl₂(10-14), one Ni atom takes one THF after another", "what_changes": "their number", "about": "These values are gathered from the members' own records, and the series may have further members that aren't given here. A pair of members is compared in the methods that have both. The methods disagree on it if two put it in opposite orders, each by more than any stated margin, and it's otherwise too close to tell if one is within that margin. Signs are counted likewise. A percentage is null where the mean size is within the margin. Agreement between methods doesn't show that they're right.", "quantities": [{"quantity": "the energy to take up the last ligand, in eV", "methods_and_checks": ["A model of a step in thermal atomic layer etching. Materials and reagents are varied systematically, so this pair needn't be a known or workable etch. Each value is the energy of its equation's right side less the left, so a large positive one is a very unfavourable step. What isn't in square brackets is a gas. Each gas is the one written molecule, though some would condense or form dimers, as those of Al and Ga do strongly. Plane-wave PAW DFT, with no zero-point terms. Learned potentials proposed the structures, r²SCAN+rVV10 converged them, and any other method is a single point on those. RPBE has no dispersion term, so can put a state that dispersion binds, as it does a large adsorbed molecule, far too high. This sort of step hasn't been checked against measurements on surfaces. With two or more ligands on the atom, one search alone can miss a far lower form. "], "members": [{"member": "1", "note": "[surface] + THF → [Ni with 1 THF]. THF is tetrahydrofuran.", "r²SCAN+rVV10": -1.1, "HSE06-D3(BJ)": -1.0, "rev-vdW-DF2": -0.92, "RPBE": -0.14, "ωB97M-V": -1.16}, {"member": "2", "note": "[Ni with 1 THF] + THF → [Ni with 2 THF]. With 2 THF, a form with a ligand on a neighbouring atom may lie lower. With 2 THF, 1 of the surface's own Cl has gone to a new site, and that state's energy includes this, on which the methods can differ much. THF is tetrahydrofuran. HSE06-D3(BJ) is less sure here.", "r²SCAN+rVV10": -0.23, "HSE06-D3(BJ)": -0.08, "rev-vdW-DF2": -0.11, "RPBE": 0.82, "ωB97M-V": -0.31}], "agreement": {"margin": 0.03, "all methods but RPBE": {"on_each_member's_sign": {"agree": 2, "disagree": 0}, "on_each_pair's_order": {"agree": 1, "disagree": 0}}, "all methods": {"on_each_member's_sign": {"agree": 1, "disagree": 1}, "on_each_pair's_order": {"agree": 1, "disagree": 0}}, "HSE06-D3(BJ) against r²SCAN+rVV10": {"on_each_member's_sign": {"agree": 2, "disagree": 0}, "on_each_pair's_order": {"agree": 1, "disagree": 0}, "mean_difference": 0.125, "mean_absolute_difference_as_percent_of_the_mean_size": 18.8, "mean_absolute_difference_in_changes_between_members_as_percent_of_their_mean_size": 5.7}, "rev-vdW-DF2 against r²SCAN+rVV10": {"on_each_member's_sign": {"agree": 2, "disagree": 0}, "on_each_pair's_order": {"agree": 1, "disagree": 0}, "mean_difference": 0.15, "mean_absolute_difference_as_percent_of_the_mean_size": 22.6, "mean_absolute_difference_in_changes_between_members_as_percent_of_their_mean_size": 6.9}, "ωB97M-V against r²SCAN+rVV10": {"on_each_member's_sign": {"agree": 2, "disagree": 0}, "on_each_pair's_order": {"agree": 1, "disagree": 0}, "mean_difference": -0.07, "mean_absolute_difference_as_percent_of_the_mean_size": 10.5, "mean_absolute_difference_in_changes_between_members_as_percent_of_their_mean_size": 2.3}, "RPBE against r²SCAN+rVV10": {"on_each_member's_sign": {"agree": 1, "disagree": 1}, "on_each_pair's_order": {"agree": 1, "disagree": 0}, "mean_difference": 1.01, "mean_absolute_difference_as_percent_of_the_mean_size": 151.1, "mean_absolute_difference_in_changes_between_members_as_percent_of_their_mean_size": 10.3}}}, {"quantity": "the energy for the atom to leave with its ligands, in eV", "methods_and_checks": ["A model of a step in thermal atomic layer etching. Materials and reagents are varied systematically, so this pair needn't be a known or workable etch. Each value is the energy of its equation's right side less the left, so a large positive one is a very unfavourable step. What isn't in square brackets is a gas. Each gas is the one written molecule, though some would condense or form dimers, as those of Al and Ga do strongly. Plane-wave PAW DFT, with no zero-point terms. Learned potentials proposed the structures, r²SCAN+rVV10 converged them, and any other method is a single point on those. RPBE has no dispersion term, so can put a state that dispersion binds, as it does a large adsorbed molecule, far too high. This sort of step hasn't been checked against measurements on surfaces. With two or more ligands on the atom, one search alone can miss a far lower form. "], "members": [{"member": "1", "note": "[Ni with 1 THF] → [vacancy] + NiCl₂(THF).", "r²SCAN+rVV10": 3.46, "HSE06-D3(BJ)": 3.29, "rev-vdW-DF2": 2.95, "RPBE": 1.13, "ωB97M-V": 3.53}, {"member": "2", "note": "[Ni with 2 THF] → [vacancy] + NiCl₂(THF)₂. With 2 THF, a form with a ligand on a neighbouring atom may lie lower. With 2 THF, 1 of the surface's own Cl has gone to a new site, and that state's energy includes this, on which the methods can differ much. HSE06-D3(BJ) is less sure here.", "r²SCAN+rVV10": 2.74, "HSE06-D3(BJ)": 2.52, "rev-vdW-DF2": 2.41, "RPBE": 0.19, "ωB97M-V": 2.87}], "agreement": {"margin": 0.03, "all methods but RPBE": {"on_each_member's_sign": {"agree": 2, "disagree": 0}, "on_each_pair's_order": {"agree": 1, "disagree": 0}}, "all methods": {"on_each_member's_sign": {"agree": 2, "disagree": 0}, "on_each_pair's_order": {"agree": 1, "disagree": 0}}, "HSE06-D3(BJ) against r²SCAN+rVV10": {"on_each_member's_sign": {"agree": 2, "disagree": 0}, "on_each_pair's_order": {"agree": 1, "disagree": 0}, "mean_difference": -0.195, "mean_absolute_difference_as_percent_of_the_mean_size": 6.3, "mean_absolute_difference_in_changes_between_members_as_percent_of_their_mean_size": 6.9}, "rev-vdW-DF2 against r²SCAN+rVV10": {"on_each_member's_sign": {"agree": 2, "disagree": 0}, "on_each_pair's_order": {"agree": 1, "disagree": 0}, "mean_difference": -0.42, "mean_absolute_difference_as_percent_of_the_mean_size": 13.5, "mean_absolute_difference_in_changes_between_members_as_percent_of_their_mean_size": 25.0}, "ωB97M-V against r²SCAN+rVV10": {"on_each_member's_sign": {"agree": 2, "disagree": 0}, "on_each_pair's_order": {"agree": 1, "disagree": 0}, "mean_difference": 0.1, "mean_absolute_difference_as_percent_of_the_mean_size": 3.2, "mean_absolute_difference_in_changes_between_members_as_percent_of_their_mean_size": 8.3}, "RPBE against r²SCAN+rVV10": {"on_each_member's_sign": {"agree": 2, "disagree": 0}, "on_each_pair's_order": {"agree": 1, "disagree": 0}, "mean_difference": -2.44, "mean_absolute_difference_as_percent_of_the_mean_size": 78.7, "mean_absolute_difference_in_changes_between_members_as_percent_of_their_mean_size": 30.6}}}, {"quantity": "the energy of the whole removal from this site, in eV", "methods_and_checks": ["A model of a step in thermal atomic layer etching. Materials and reagents are varied systematically, so this pair needn't be a known or workable etch. Each value is the energy of its equation's right side less the left, so a large positive one is a very unfavourable step. What isn't in square brackets is a gas. Each gas is the one written molecule, though some would condense or form dimers, as those of Al and Ga do strongly. Plane-wave PAW DFT, with no zero-point terms. Learned potentials proposed the structures, r²SCAN+rVV10 converged them, and any other method is a single point on those. RPBE has no dispersion term, so can put a state that dispersion binds, as it does a large adsorbed molecule, far too high. This sort of step hasn't been checked against measurements on surfaces. With two or more ligands on the atom, one search alone can miss a far lower form. "], "members": [{"member": "1", "note": "[surface] + THF → [vacancy] + NiCl₂(THF).", "r²SCAN+rVV10": 2.36, "HSE06-D3(BJ)": 2.29, "rev-vdW-DF2": 2.03, "RPBE": 1.0, "ωB97M-V": 2.37}, {"member": "2", "note": "[surface] + 2 THF → [vacancy] + NiCl₂(THF)₂.", "r²SCAN+rVV10": 1.4, "HSE06-D3(BJ)": 1.44, "rev-vdW-DF2": 1.38, "RPBE": 0.87, "ωB97M-V": 1.4}], "agreement": {"margin": 0.03, "all methods but RPBE": {"on_each_member's_sign": {"agree": 2, "disagree": 0}, "on_each_pair's_order": {"agree": 1, "disagree": 0}}, "all methods": {"on_each_member's_sign": {"agree": 2, "disagree": 0}, "on_each_pair's_order": {"agree": 1, "disagree": 0}}, "HSE06-D3(BJ) against r²SCAN+rVV10": {"on_each_member's_sign": {"agree": 2, "disagree": 0}, "on_each_pair's_order": {"agree": 1, "disagree": 0}, "mean_difference": -0.015, "mean_absolute_difference_as_percent_of_the_mean_size": 2.9, "mean_absolute_difference_in_changes_between_members_as_percent_of_their_mean_size": 11.5}, "rev-vdW-DF2 against r²SCAN+rVV10": {"on_each_member's_sign": {"agree": 2, "disagree": 0}, "on_each_pair's_order": {"agree": 1, "disagree": 0}, "mean_difference": -0.175, "mean_absolute_difference_as_percent_of_the_mean_size": 9.3, "mean_absolute_difference_in_changes_between_members_as_percent_of_their_mean_size": 32.3}, "ωB97M-V against r²SCAN+rVV10": {"on_each_member's_sign": {"agree": 2, "disagree": 0}, "on_each_pair's_order": {"agree": 1, "disagree": 0}, "mean_difference": 0.005, "mean_absolute_difference_as_percent_of_the_mean_size": 0.3, "mean_absolute_difference_in_changes_between_members_as_percent_of_their_mean_size": 1.0}, "RPBE against r²SCAN+rVV10": {"on_each_member's_sign": {"agree": 2, "disagree": 0}, "on_each_pair's_order": {"agree": 1, "disagree": 0}, "mean_difference": -0.945, "mean_absolute_difference_as_percent_of_the_mean_size": 50.3, "mean_absolute_difference_in_changes_between_members_as_percent_of_their_mean_size": 86.5}}}, {"quantity": "the energy of the whole removal from the bulk crystal, in eV", "methods_and_checks": ["A model of a step in thermal atomic layer etching. Materials and reagents are varied systematically, so this pair needn't be a known or workable etch. Each value is the energy of its equation's right side less the left, so a large positive one is a very unfavourable step. What isn't in square brackets is a gas. Each gas is the one written molecule, though some would condense or form dimers, as those of Al and Ga do strongly. Plane-wave PAW DFT, with no zero-point terms. Learned potentials proposed the structures, r²SCAN+rVV10 converged them, and any other method is a single point on those. RPBE has no dispersion term, so can put a state that dispersion binds, as it does a large adsorbed molecule, far too high. This sort of step hasn't been checked against measurements on surfaces. With two or more ligands on the atom, one search alone can miss a far lower form. "], "members": [{"member": "1", "note": "[Ni's share of the crystal] + THF → NiCl₂(THF).", "r²SCAN+rVV10": 1.55, "HSE06-D3(BJ)": 1.55, "rev-vdW-DF2": 1.31, "RPBE": 0.49, "ωB97M-V": 1.52}, {"member": "2", "note": "[Ni's share of the crystal] + 2 THF → NiCl₂(THF)₂.", "r²SCAN+rVV10": 0.59, "HSE06-D3(BJ)": 0.69, "rev-vdW-DF2": 0.66, "RPBE": 0.37, "ωB97M-V": 0.56}], "agreement": {"margin": 0.03, "all methods but RPBE": {"on_each_member's_sign": {"agree": 2, "disagree": 0}, "on_each_pair's_order": {"agree": 1, "disagree": 0}}, "all methods": {"on_each_member's_sign": {"agree": 2, "disagree": 0}, "on_each_pair's_order": {"agree": 1, "disagree": 0}}, "HSE06-D3(BJ) against r²SCAN+rVV10": {"on_each_member's_sign": {"agree": 2, "disagree": 0}, "on_each_pair's_order": {"agree": 1, "disagree": 0}, "mean_difference": 0.05, "mean_absolute_difference_as_percent_of_the_mean_size": 4.7, "mean_absolute_difference_in_changes_between_members_as_percent_of_their_mean_size": 10.4}, "rev-vdW-DF2 against r²SCAN+rVV10": {"on_each_member's_sign": {"agree": 2, "disagree": 0}, "on_each_pair's_order": {"agree": 1, "disagree": 0}, "mean_difference": -0.085, "mean_absolute_difference_as_percent_of_the_mean_size": 14.5, "mean_absolute_difference_in_changes_between_members_as_percent_of_their_mean_size": 32.3}, "ωB97M-V against r²SCAN+rVV10": {"on_each_member's_sign": {"agree": 2, "disagree": 0}, "on_each_pair's_order": {"agree": 1, "disagree": 0}, "mean_difference": -0.03, "mean_absolute_difference_as_percent_of_the_mean_size": 2.8, "mean_absolute_difference_in_changes_between_members_as_percent_of_their_mean_size": 0.0}, "RPBE against r²SCAN+rVV10": {"on_each_member's_sign": {"agree": 2, "disagree": 0}, "on_each_pair's_order": {"agree": 1, "disagree": 0}, "mean_difference": -0.64, "mean_absolute_difference_as_percent_of_the_mean_size": 59.8, "mean_absolute_difference_in_changes_between_members_as_percent_of_their_mean_size": 87.5}}}]}